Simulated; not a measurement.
{"series": "Adsorption of the hydrides of Ge, As, Se and Br on hydroxylated anatase TiO₂(001), with 4.7 terminal OH per nm²", "what_changes": "the element", "about": "These values are gathered from the members' own records, and the series may have further members that aren't given here. A pair of members is compared in the methods that have both. The methods disagree on it if two put it in opposite orders, each by more than any stated margin, and it's otherwise too close to tell if one is within that margin. Signs are counted likewise. A percentage is null where the mean size is within the margin. Agreement between methods doesn't show that they're right.", "quantities": [{"quantity": "adsorption energy, in eV", "methods_and_checks": ["Plane-wave PAW DFT, with one adsorbate in a periodic slab's cell. A learned potential proposed the poses, r²SCAN+rVV10 relaxed the best, and the other functionals took its lowest structure, which they relaxed again on metals and left as it was elsewhere, so another form may be lower in them. Each value is for the lowest structure found in which the adsorbate stays whole, counted from the clean slab and the free adsorbate, and is negative for binding. A member that reacted in every start, or in effect in its lowest structure, is missing. Reactions weren't searched for and no barrier was calculated, so a member with no remark on a lower product may be only metastable too. Members can also differ in their cell, as each one's coverage shows, and unlike surfaces in their slab's thickness and in how fully they're ended."], "members": [{"member": "GeH4", "note": "0.8 per nm²; no bond to the surface; its class is unchecked against measurements", "r²SCAN+rVV10": -0.26, "rev-vdW-DF2": -0.21, "RPBE-D3": -0.33, "HSE06-D3": -0.36, "ωB97M-V": -0.29}, {"member": "AsH3", "note": "0.8 per nm²; no bond to the surface; its class is unchecked against measurements", "r²SCAN+rVV10": -0.34, "rev-vdW-DF2": -0.3, "RPBE-D3": -0.35, "HSE06-D3": -0.43, "ωB97M-V": -0.32}, {"member": "H2Se", "note": "0.8 per nm²; hydrogen-bonded; its class is unchecked against measurements", "r²SCAN+rVV10": -0.43, "rev-vdW-DF2": -0.4, "RPBE-D3": -0.42, "HSE06-D3": -0.48, "ωB97M-V": -0.35}, {"member": "HBr", "note": "0.8 per nm²; hydrogen-bonded; the search also met a lower product of a reaction, at -0.62 eV in r²SCAN+rVV10; its class is unchecked against measurements", "r²SCAN+rVV10": -0.42, "rev-vdW-DF2": -0.4, "RPBE-D3": -0.43, "HSE06-D3": -0.46, "ωB97M-V": -0.32}], "agreement": {"margin": 0.05, "all methods": {"on_each_member's_sign": {"agree": 4, "disagree": 0}, "on_each_pair's_order": {"agree": 1, "disagree": 0, "too_close_to_tell": 5}}, "rev-vdW-DF2 against r²SCAN+rVV10": {"on_each_member's_sign": {"agree": 4, "disagree": 0}, "on_each_pair's_order": {"agree": 5, "disagree": 0, "too_close_to_tell": 1}, "mean_difference": 0.035, "mean_absolute_difference_as_percent_of_the_mean_size": 9.7, "mean_absolute_difference_in_changes_between_members_as_percent_of_their_mean_size": 16.9}, "RPBE-D3 against r²SCAN+rVV10": {"on_each_member's_sign": {"agree": 4, "disagree": 0}, "on_each_pair's_order": {"agree": 4, "disagree": 0, "too_close_to_tell": 2}, "mean_difference": -0.02, "mean_absolute_difference_as_percent_of_the_mean_size": 6.9, "mean_absolute_difference_in_changes_between_members_as_percent_of_their_mean_size": 40.7}, "HSE06-D3 against r²SCAN+rVV10": {"on_each_member's_sign": {"agree": 4, "disagree": 0}, "on_each_pair's_order": {"agree": 3, "disagree": 0, "too_close_to_tell": 3}, "mean_difference": -0.07, "mean_absolute_difference_as_percent_of_the_mean_size": 19.3, "mean_absolute_difference_in_changes_between_members_as_percent_of_their_mean_size": 37.3}, "ωB97M-V against r²SCAN+rVV10": {"on_each_member's_sign": {"agree": 4, "disagree": 0}, "on_each_pair's_order": {"agree": 1, "disagree": 0, "too_close_to_tell": 5}, "mean_difference": 0.0425, "mean_absolute_difference_as_percent_of_the_mean_size": 15.9, "mean_absolute_difference_in_changes_between_members_as_percent_of_their_mean_size": 76.3}}}]}